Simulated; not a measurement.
{"formula": "Hf6BSb2", "space_group": "P-62m", "property": "orbital make-up of the electronic states", "method": {"name": "r²SCAN, with Löwdin's projections of the states", "program": "our DFT code", "known_error": "In our tests on 61 crystals, our DFT code and VASP agreed within 0.05 eV on a centre and 1 point on a share nine times in ten, but another choice of orbitals often changes a share by 10 to 60% of itself, and typically moves a centre by 0.1 eV, or by 0.3 for an early metal's d and 0.7 for a metal's p."}, "notes": ["Our DFT code projects the states on free atoms' orbitals, made orthogonal by Löwdin's method, and our own script averages over energy, so counts and shares are approximate.", "A shell's centre is the mean energy of the middle 80% of its filled states, over all its element's atoms, and its marks are the means around their 10% and 90% points. Its count includes its share of the bonds, so a formally empty shell has one too.", "Energies are from the Fermi level, and states are counted down to −17 eV. A shell may have gaps between its marks, so its centre is a mean and needn't be a level. Weight in a distant band can pull a mark far out, and the centre too.", "Densities of states are of both spins, and are converged to about 5%, except beside narrow peaks and in dips. Those at the Fermi level are averaged over about 0.1 eV, so beside a steep edge they take in its tail.", "The rest of the states lies in shells that aren't named, such as most elements' outer s, or in no orbital, as between the atoms. Most metals' empty p shells aren't projected on, so their neighbours' counts and shares take in part of that weight.", "These states are calculated without spin–orbit coupling, which would split Hf 5d and Sb 5p."], "values": {"filled_shells": {"Hf 5d": {"electrons_per_atom": 3.1, "centre_eV": -2.22, "lower_mark_eV": -6.1, "upper_mark_eV": -0.6}, "B 2p": {"electrons_per_atom": 2.6, "centre_eV": -2.9, "lower_mark_eV": -4.7, "upper_mark_eV": -1.5}, "Sb 5s": {"electrons_per_atom": 1.4, "centre_eV": -10.86, "lower_mark_eV": -11.8, "upper_mark_eV": -8.0}, "Sb 5p": {"electrons_per_atom": 3.5, "centre_eV": -4.22, "lower_mark_eV": -6.0, "upper_mark_eV": -2.1}}, "states_at_the_fermi_level_per_eV_per_atom": 0.27, "mean_states_per_eV_per_atom_in_ranges_from_the_fermi_level": {"−1.5 to 0 eV": 0.73, "−0.3 to 0 eV": 0.32, "0 to 0.3 eV": 0.3, "0 to 1.5 eV": 0.67}, "shares_at_the_fermi_level_percent": {"Hf 5d": 91, "Sb 5p": 3, "B 2p": 1, "the rest": 5}, "states_at_the_fermi_level_per_eV_per_atom_of_its_element": {"Hf 5d": 0.36, "B 2p": 0.032, "Sb 5s": 0.002, "Sb 5p": 0.042}}, "structure": {"cell": {"a": 7.457, "c": 3.683}, "sites": [["Hf", "3f", 0.3919, 0, 0], ["Hf", "3g", 0.7692, 0, 0.5], ["B", "1a", 0, 0, 0], ["Sb", "2d", "1/3", "2/3", 0.5]], "relaxed_in": "r²SCAN", "starting_structure": "a guess, made by putting other elements into another crystal's structure, and relaxing or resizing it with learned potentials"}, "ground_state": {"method": "r²SCAN", "program": "our DFT code", "energy_above_hull_meV_per_atom": 0, "magnetic_order": "none"}, "notes_on_the_results": {"notes": ["Within 1.5 eV of the Fermi level the density of states, per eV and atom and averaged over about 0.1 eV, is highest (1.45) at −1.25 eV. It stays above half of that from −1.88 to −0.83 eV, which reaches beyond those 1.5 eV. Within 1.5 eV of the Fermi level it is lowest (0.26) at +0.05 eV."]}, "run_times": {"this_property": ["Our DFT code, r²SCAN single point with density of states (9 atoms, 360 k-points, 1,800-point k-mesh for the density of states): 66 s on 16 vCPUs (Intel Xeon)."]}}